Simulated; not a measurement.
{"formula": "Y4NCl6", "space_group": "Pbam", "property": "plasma frequency and Fermi velocity", "method": {"name": "r²SCAN+rVV10", "program": "The DFT code and BoltzTraP2 26.3.1", "known_error": "In our tests on 28 metals, its plasma frequencies missed the measured ones by 13% in the median and were mostly too high, most of all in the magnets Fe and FeSn, at 1.7 and 2.6 times the measured."}, "notes": ["BoltzTraP2 interpolated the bands from 1188 irreducible k-points. The sums over the Fermi surface are at 300 K, without spin–orbit coupling. The plasma frequency is Drude's, unscreened. All electrons are taken to have one mean free path λ, which isn't calculated. Correlations that make electrons heavier are left out.", "These are the figures of the magnetic order that is given, and can change much with that order.", "The remaining notes are on the crystal's structure and ground state.", "Without a U, r²SCAN+rVV10 can turn an insulating oxide or halide with moments into a metal.", "r²SCAN+rVV10 can give a metal moments that are too large, or that the real one lacks, and can choose the wrong order."], "caution": "Some of these results are doubtful; see the notes after them.", "values": {"plasma_frequency_eV": 1.68, "rms_fermi_velocity_1e5_m_per_s": 3.49, "resistivity_times_mean_free_path_1e-16_ohm_m2": 69.8, "lowest_plasma_frequency_eV": 0.55, "highest_plasma_frequency_eV": 2.81, "resistivity_times_mean_free_path_along_best_axis_1e-16_ohm_m2": 26.0, "resistivity_times_mean_free_path_along_worst_axis_1e-16_ohm_m2": 443, "spin_polarisation_of_current_percent": 18}, "structure": {"cell": {"a": 12.113, "b": 12.676, "c": 3.688}, "sites": [["Y", "4g", 0.1231, 0.1477, 0], ["Y", "4h", 0.1038, 0.921, 0.5], ["N", "2a", 0, 0, 0], ["Cl", "4g", 0.2375, 0.8227, 0], ["Cl", "4h", 0.0118, 0.2627, 0.5], ["Cl", "4h", 0.2347, 0.57, 0.5]], "relaxed_in": "r²SCAN+rVV10", "starting_structure": "a guess, made by putting other elements into another crystal's structure, and relaxing or resizing it with learned potentials"}, "ground_state": {"method": "r²SCAN+rVV10", "program": "dft", "energy_above_hull_meV_per_atom": 42, "magnetic_order": "ferromagnetic", "kind_of_order_is_decided_in_this_method": false}, "notes_on_the_results": {"notes": ["The plasma frequency is 2.81 eV along c, 0.57 along b and 0.55 along a, with a root mean square of 1.68.", "The resistivity times λ is 26.0 × 10⁻¹⁶ Ω m² along c, 434 along b and 443 along a, with a harmonic mean of 69.8.", "The mean plasma frequency is 1.29 eV for the majority spin and 1.08 eV for the minority spin, which add in squares. In these sums the two spins have 0.11 and 0.12 states per eV and atom, with root-mean-square velocities of 3.82 and 3.14 × 10⁵ m/s. With one relaxation time, the current's spin polarisation is 18%, in favour of the majority spin.", "Its free electrons move almost only along one direction. Such a metal often opens a gap by a Peierls distortion, which needs a larger cell or less symmetry than the relaxation allows.", "The remaining notes are on the crystal's structure and ground state.", "The magnetic order is undecided, since the lowest states are too close to rank with confidence."]}, "run_times": {"this_property": ["r²SCAN+rVV10 single point with band energies, 10 runs (22 atoms, 162 k-points, spin-polarised): from 56 s (bands at 87 k-points) to 2.6 min (bands at 594 k-points) on 16 vCPUs, summing to 18 min.", "BoltzTraP2, band interpolation and Boltzmann transport, 5 runs (22 atoms): from 2 s (10 bands, 36 irreducible k-points) to 13 s (11 bands, 1,188 irreducible k-points) on 4 vCPUs, summing to 24 s.", "Together these used 4.8 vCPU-hours."]}}